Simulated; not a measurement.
{"subject": "Diffusion of N along the Σ9 (221)[1-10] symmetric tilt boundary of Cu (fcc)", "series": ["Solutes and the host's own atoms diffusing along the Σ9 (221)[1-10] symmetric tilt boundary of Cu (fcc), in which the moving element changes", "Diffusion of N along grain boundaries of Cu (fcc), in which the boundary changes", "Diffusion of N along the Σ9 (221)[1-10] symmetric tilt boundary of metals, in which the host changes"], "method": "Plane-wave PAW r²SCAN, at a cutoff of 510 eV, with no spin–orbit coupling, zero-point energy, tunnelling or entropy. The periodic cell has 160 sites and one defect, 9.1 Å from its images. Its size is fixed, as are the atoms at its second boundary, 12.2 Å away. The perfect crystal's cell has 108 sites, and meshes that are about as dense. A learned potential proposed the defect's forms and the hops between them, some of several atoms at once, within about 4.5 Å of the boundary. An optimiser of ours then relaxed on r²SCAN's forces the forms that might be lowest, and the forms and saddles of the lowest routes, aiming at 0.03 eV/Å, on 5 k-points and with a Gaussian smearing of 0.25 eV. Those runs had no spin. Hops in which atoms pass from site to site in a ring round the cell were left out. Each relaxed hop was traced from end to end, in steps that move no atom by more than about 1 Å, so a short one may have no points but its ends and its top. No frequencies were calculated. Each energy is a single point on 31 k-points, with a search for lower electronic states, extrapolated from a smearing of 0.15 eV. There the program solves a few k-points and interpolates to the rest, and the search's trials take a coarser mesh. The other methods are such single points on r²SCAN's deciding structures, on 31 k-points, scaled to their own volume of Cu: PBEsol (480 eV, lengths × 0.9964) and RPBE (480 eV, lengths × 1.0269). Lengths, charges and moments are r²SCAN's. A route is a chain of hops that carries N on without end, at least partly along the named direction, and its migration barrier is its highest point over that defect's lowest form. Each activation energy counts from the lowest state in its own cell, so where the boundary binds the mover it can have a higher one than the crystal and still carry more. An activation energy adds the cost of forming that defect from the lowest state of N in the same cell, with the host's atoms taken from or given to the perfect crystal. N was made to travel only as an interstitial.", "known_errors": "In random cases without a gap, a second search, twice as hard and on another potential, changed the easiest direction's value by 0.03 eV on average (2% of the mean value), and by over 0.1 eV in 4 of 32, and the other direction's by 0.02 eV on average (1% of the mean value), and by over 0.1 eV in 3 of 32. In tests, mostly of metals' grain boundaries, a new search in a cell of about twice the area changed the easiest direction's value by 0.15 eV on average (8% of the mean value), and by over 0.1 eV in 7 of 12, and the other direction's by 0.13 eV on average (6% of the mean value), and by over 0.1 eV in 3 of 11. One ordered boundary or interface at 0 K isn't a real one, which is more disordered and has many routes.", "lab_check": "This sort missed its lab check, of activation energies in metals. Differences between guests in one metal were off by 0.41 eV, or 148% of their measured size. Differences between metals' self-diffusion were off by 0.50 eV, or 54% of their measured size. Most guests' measurements are of the triple product, which includes segregation, and were compared with the route's top over the guest in the perfect crystal. The median of three of our higher-energy boundaries stood for a polycrystal. Each was taken in its easiest direction, though a real polycrystal needs the harder ones too.", "clean_boundary": {"method": "r²SCAN", "crystal": "fcc", "sigma": 9, "disorientation_deg": 38.94, "energy_J_m2": 0.876, "excess_volume_A": 0.25, "work_of_separation_J_m2": 2.66, "roomiest_hole_radius_A": 1.96, "roomiest_hole_radius_in_the_bulk_A": 1.79, "repeat_in_coincidence_cells": 1, "found_by": "A search of 1,177 trials on interatomic potentials, ranked by the learned PET-MAD, varied the grains' slide, the boundary's number of atoms and its repeat, at the crystal's composition. r²SCAN relaxed the lowest candidates, and this is the lowest of those that ended soundly, or the simplest that ties with it."}, "in_the_perfect_crystal": [{"defect": "N on a site", "searched": {"PET-MAD": {"starts": 5, "forms": 1}, "r²SCAN": {"forms": 1}}, "forms": [{"form": "A", "N": {"neighbours_A": {"Cu": [1.88, 1.89, 1.89, 1.89, 1.98]}, "next_atom_beyond_those_A": 3.03, "Voronoi_volume_A3": 9.6, "from_the_nearest_Cu_site_A": 1.63, "Bader_charge_e": -1.16}, "over_the_lowest_form_eV": {"r²SCAN": 0.0}}], "lowest_form_over_the_lowest_state_of_N_here_eV": {"r²SCAN": 0.8, "PBEsol": 0.87, "RPBE": 0.69}}, {"defect": "N as an interstitial", "searched": {"PET-MAD": {"starts": 23, "forms": 2, "paths": 8}, "r²SCAN": {"forms": 2, "paths": 1, "further_tops_looked_at": 3}}, "forms": [{"form": "A", "N": {"neighbours_A": {"Cu": [1.91, 1.91, 1.91, 1.91, 1.91, 1.92]}, "next_atom_beyond_those_A": 3.14, "Voronoi_volume_A3": 7.0, "Bader_charge_e": -1.26}, "over_the_lowest_form_eV": {"r²SCAN": 0.0}}, {"form": "B", "N": {"neighbours_A": {"Cu": [1.81, 1.81, 1.81, 1.82]}, "next_atom_beyond_those_A": 2.98, "Voronoi_volume_A3": 8.7, "Bader_charge_e": -1.09}, "over_the_lowest_form_eV": {"r²SCAN": 1.08}}], "lowest_form_over_the_lowest_state_of_N_here_eV": {"r²SCAN": 0.0, "PBEsol": 0.0, "RPBE": 0.0}, "main_hops": [{"hop": 1, "between_forms": ["A", "B"], "atoms_that_move_A": [["N", 1.55]], "N_at_the_top": {"neighbours_A": {"Cu": [1.81, 1.81, 1.81, 1.82]}, "next_atom_beyond_those_A": 2.98, "Voronoi_volume_A3": 8.7, "Bader_charge_e": -1.09}, "top": "Its higher end, as no barrier was found between the two.", "top_over_its_two_ends_eV": {"r²SCAN": [1.08, 0.0]}, "top_over_the_lowest_form_eV": {"r²SCAN": 1.08}}], "lowest_route_in_any_direction": {"hops_in_a_repeat": 2, "repeat_A": 2.53, "highest_hop": 1, "migration_barrier_eV": {"r²SCAN": 1.08, "PBEsol": 1.08, "RPBE": 0.86}}}], "at_the_boundary": [{"defect": "N on a site", "searched": {"PET-MAD": {"starts": 23, "forms": 6}, "r²SCAN": {"forms": 2}}, "forms": [{"form": "A", "N": {"height_A": 0.05, "neighbours_A": {"Cu": [1.95, 1.96, 1.98, 2.0, 2.02]}, "next_atom_beyond_those_A": 2.71, "Voronoi_volume_A3": 9.1, "from_the_nearest_Cu_site_A": 0.9, "Bader_charge_e": -1.16}, "host_atoms_well_off_their_sites": 1, "over_the_lowest_form_eV": {"r²SCAN": 0.0}}], "lowest_form_over_the_lowest_state_of_N_here_eV": {"r²SCAN": 0.45, "PBEsol": 0.46, "RPBE": 0.34}}, {"defect": "N as an interstitial", "searched": {"PET-MAD": {"starts": 74, "forms": 14, "paths": 125}, "r²SCAN": {"forms": 4, "paths": 4, "further_tops_looked_at": 11}}, "forms": [{"form": "A", "N": {"height_A": 0.5, "neighbours_A": {"Cu": [1.98, 2.01, 2.04, 2.04, 2.05, 2.05]}, "next_atom_beyond_those_A": 2.59, "Voronoi_volume_A3": 8.3, "Bader_charge_e": -1.19}, "over_the_lowest_form_eV": {"r²SCAN": 0.0}}, {"form": "B", "N": {"height_A": 0.36, "neighbours_A": {"Cu": [1.96, 1.99, 1.99, 2.03, 2.04]}, "next_atom_beyond_those_A": 2.38, "Voronoi_volume_A3": 8.6, "Bader_charge_e": -1.17}, "over_the_lowest_form_eV": {"r²SCAN": 0.05}}, {"form": "C", "N": {"height_A": 0.82, "neighbours_A": {"Cu": [1.9, 1.91, 1.93, 1.96, 1.96]}, "next_atom_beyond_those_A": 2.76, "Voronoi_volume_A3": 9.0, "Bader_charge_e": -1.14}, "over_the_lowest_form_eV": {"r²SCAN": 0.22}}], "lowest_form_over_the_lowest_state_of_N_here_eV": {"r²SCAN": 0.0, "PBEsol": 0.0, "RPBE": 0.0}, "main_hops": [{"hop": 1, "between_forms": ["A", "C"], "atoms_that_move_A": [["N", 1.34]], "N_at_the_top": {"height_A": 0.64, "neighbours_A": {"Cu": [1.91, 1.94, 1.96, 2.01, 2.17, 2.32]}, "next_atom_beyond_those_A": 2.73, "Voronoi_volume_A3": 9.0, "Bader_charge_e": -1.15}, "top_over_its_two_ends_eV": {"r²SCAN": [0.27, 0.05]}, "top_over_the_lowest_form_eV": {"r²SCAN": 0.27}}, {"hop": 2, "between_forms": ["A", "C"], "atoms_that_move_A": [["N", 4.43]], "N_at_the_top": {"height_A": 0.22, "neighbours_A": {"Cu": [1.81, 1.83, 1.84, 2.01, 2.21]}, "next_atom_beyond_those_A": 2.59, "Voronoi_volume_A3": 8.4, "Bader_charge_e": -1.18}, "top_over_its_two_ends_eV": {"r²SCAN": [1.03, 0.81]}, "top_over_the_lowest_form_eV": {"r²SCAN": 1.03}}], "lowest_route_along_[1-10]": {"hops_in_a_repeat": 2, "repeat_A": {"[1-10]": 2.53, "[11-4]": 0.0}, "highest_hop": 1, "migration_barrier_eV": {"r²SCAN": 0.27, "PBEsol": 0.25, "RPBE": 0.21}}, "lowest_route_along_[11-4]": {"hops_in_a_repeat": 4, "repeat_A": {"[1-10]": 2.53, "[11-4]": 7.58}, "highest_hop": 2, "migration_barrier_eV": {"r²SCAN": 1.03, "PBEsol": 1.12, "RPBE": 0.81}}}], "result": {"in the perfect crystal": {"carried_in_r²SCAN_by": "N as an interstitial", "activation_energy_eV": {"r²SCAN": 1.08, "PBEsol": 1.08, "RPBE": 0.86}}, "along [1-10]": {"carried_in_r²SCAN_by": "N as an interstitial", "activation_energy_eV": {"r²SCAN": 0.27, "PBEsol": 0.25, "RPBE": 0.21}}, "along [11-4]": {"carried_in_r²SCAN_by": "N as an interstitial", "activation_energy_eV": {"r²SCAN": 1.03, "PBEsol": 1.12, "RPBE": 0.81}}, "segregation_energy_eV_negative_if_bound": {"r²SCAN": -0.58, "PBEsol": -0.61, "RPBE": -0.39}, "easiest_top_over_the_lowest_state_in_the_perfect_crystal_eV": {"r²SCAN": -0.31, "PBEsol": -0.35, "RPBE": -0.18}, "easiest_direction_less_the_perfect_crystal_eV": {"r²SCAN": -0.81, "PBEsol": -0.83, "RPBE": -0.65}, "agreement": "The methods agree on the sign. In r²SCAN, PBEsol and RPBE the activation energy is lower along the boundary. They span 0.18 eV, or 22% of the largest.", "with_the_segregation_energy_counted": {"about": "That difference plus the segregation energy is the change in the activation energy of the flux of N, while it's dilute and in equilibrium with the perfect crystal. A strongly bound one soon fills its sites, and then gains less.", "easiest_direction_less_the_perfect_crystal_eV": {"r²SCAN": -1.39, "PBEsol": -1.44, "RPBE": -1.04}, "agreement": "The methods agree on the sign. In r²SCAN, PBEsol and RPBE that flux has a lower activation energy along the boundary. They span 0.40 eV, or 28% of the largest."}, "log10_rates": {"about": "The common logarithm of (kT/h) exp(−E/kT), per second, with that activation energy as E. The prefactor is assumed, and entropies and correlation are left out, so it may be off by a few powers of ten.", "at_100_C": {"easiest direction": {"r²SCAN": 9.2, "PBEsol": 9.5, "RPBE": 10.1, "spread": 0.9}, "perfect crystal": {"r²SCAN": -1.7, "PBEsol": -1.7, "RPBE": 1.3, "spread": 3.0}}, "at_400_C": {"easiest direction": {"r²SCAN": 11.1, "PBEsol": 11.3, "RPBE": 11.6, "spread": 0.5}, "perfect crystal": {"r²SCAN": 5.1, "PBEsol": 5.1, "RPBE": 6.7, "spread": 1.6}}}}, "structures": {"of": "N as an interstitial, at the boundary, relaxed in r²SCAN", "cell_A": [[5.0567, 7.5851, 0.0], [-5.0567, 7.5851, 0.0], [0.0, 0.0, 24.3459]], "boundary_at_z_A": 12.17, "symbols": "Cu Cu Cu Cu Cu Cu Cu Cu Cu Cu Cu Cu Cu Cu Cu Cu Cu Cu Cu Cu Cu Cu Cu Cu Cu Cu Cu Cu Cu Cu Cu Cu Cu Cu Cu Cu Cu Cu Cu Cu Cu Cu Cu Cu Cu Cu Cu Cu Cu Cu Cu Cu Cu Cu Cu Cu Cu Cu Cu Cu Cu Cu Cu Cu Cu Cu Cu Cu Cu Cu Cu Cu Cu Cu Cu Cu Cu Cu Cu Cu Cu Cu Cu Cu Cu Cu Cu Cu Cu Cu Cu Cu Cu Cu Cu Cu Cu Cu Cu Cu Cu Cu Cu Cu Cu Cu Cu Cu Cu Cu Cu Cu Cu Cu Cu Cu Cu Cu Cu Cu Cu Cu Cu Cu Cu Cu Cu Cu Cu Cu Cu Cu Cu Cu Cu Cu Cu Cu Cu Cu Cu Cu Cu Cu Cu Cu Cu Cu Cu Cu Cu Cu Cu Cu Cu Cu Cu Cu Cu Cu N", "lowest_form_A": [[-2.53, 8.45, 0.55], [-1.26, 10.5, 1.05], [-2.53, 12.67, 1.56], [-1.26, 8.88, 22.79], [-2.53, 14.29, 23.3], [-1.26, 12.24, 23.8], [0.0, 0.87, 0.55], [1.26, 2.92, 1.05], [0.0, 5.09, 1.56], [1.26, 1.3, 22.79], [0.0, 6.71, 23.3], [1.26, 4.66, 23.8], [0.0, 8.45, 0.55], [1.26, 10.5, 1.05], [0.0, 12.67, 1.56], [1.26, 8.88, 22.79], [0.0, 14.29, 23.3], [1.26, 12.24, 23.8], [2.53, 8.45, 0.55], [3.79, 10.5, 1.05], [2.53, 12.67, 1.56], [3.79, 8.88, 22.79], [2.53, 14.29, 23.3], [3.79, 12.24, 23.8], [-1.26, 14.73, 2.21], [-2.52, 9.26, 2.86], [-1.26, 11.4, 3.38], [-2.52, 13.49, 3.98], [-1.26, 7.99, 4.61], [-2.52, 10.12, 5.18], [-1.26, 12.23, 5.76], [-2.52, 14.32, 6.39], [-1.26, 8.84, 6.98], [-2.52, 10.97, 7.54], [-1.25, 13.07, 8.16], [-2.52, 15.16, 8.79], [-1.25, 9.7, 9.3], [-2.51, 11.82, 9.92], [-1.25, 13.85, 10.6], [-2.51, 8.45, 11.11], [-1.25, 10.51, 11.62], [-2.54, 14.24, 12.71], [-1.25, 12.24, 13.24], [-2.5, 10.07, 13.73], [-1.25, 8.01, 14.4], [-2.52, 13.47, 15.05], [-1.26, 11.34, 15.58], [-2.52, 9.25, 16.18], [-1.26, 14.75, 16.8], [-2.53, 12.61, 17.37], [-1.26, 10.51, 17.96], [-2.52, 8.43, 18.58], [-1.26, 13.9, 19.15], [-2.52, 11.78, 19.73], [-1.26, 9.68, 20.36], [-2.53, 7.6, 20.97], [-1.26, 13.05, 21.49], [-2.53, 10.93, 22.13], [1.26, 7.14, 2.21], [0.0, 1.68, 2.86], [1.27, 3.81, 3.38], [0.0, 5.9, 3.98], [1.27, 0.41, 4.61], [0.01, 2.53, 5.18], [1.27, 4.64, 5.76], [0.01, 6.74, 6.39], [1.27, 1.25, 6.97], [0.01, 3.38, 7.54], [1.27, 5.48, 8.16], [0.01, 7.56, 8.78], [1.27, 2.11, 9.3], [0.02, 4.25, 9.92], [1.28, 6.3, 10.6], [0.02, 0.89, 11.14], [1.32, 2.96, 11.6], [0.01, 6.71, 12.72], [1.27, 4.65, 13.24], [0.06, 2.49, 13.73], [1.3, 0.41, 14.43], [0.01, 5.89, 15.05], [1.27, 3.75, 15.56], [0.01, 1.67, 16.18], [1.27, 7.16, 16.81], [0.01, 5.03, 17.38], [1.27, 2.93, 17.96], [0.01, 0.84, 18.59], [1.27, 6.32, 19.16], [0.01, 4.19, 19.73], [1.27, 2.1, 20.37], [0.0, 0.01, 20.97], [1.27, 5.46, 21.49], [0.0, 3.35, 22.13], [1.27, 14.73, 2.21], [0.0, 9.26, 2.86], [1.27, 11.39, 3.38], [0.0, 13.49, 3.98], [1.27, 7.99, 4.61], [0.0, 10.12, 5.18], [1.27, 12.23, 5.76], [0.01, 14.32, 6.39], [1.27, 8.84, 6.97], [0.01, 10.97, 7.54], [1.27, 13.07, 8.16], [0.01, 15.16, 8.79], [1.27, 9.7, 9.3], [0.01, 11.82, 9.92], [1.27, 13.88, 10.6], [0.01, 8.46, 11.12], [1.24, 10.54, 11.6], [0.04, 14.25, 12.71], [1.28, 12.24, 13.24], [0.0, 10.07, 13.73], [1.25, 7.99, 14.43], [0.01, 13.47, 15.05], [1.28, 11.33, 15.56], [0.01, 9.25, 16.18], [1.27, 14.74, 16.81], [0.01, 12.61, 17.37], [1.27, 10.51, 17.96], [0.01, 8.43, 18.58], [1.27, 13.9, 19.16], [0.0, 11.78, 19.73], [1.27, 9.69, 20.37], [0.0, 7.6, 20.97], [1.26, 13.05, 21.49], [0.0, 10.93, 22.13], [3.79, 14.73, 2.21], [2.53, 9.26, 2.86], [3.8, 11.39, 3.38], [2.53, 13.49, 3.98], [3.8, 7.99, 4.61], [2.53, 10.12, 5.19], [3.8, 12.23, 5.76], [2.53, 14.32, 6.39], [3.8, 8.84, 6.97], [2.53, 10.97, 7.54], [3.8, 13.07, 8.16], [2.54, 15.15, 8.78], [3.8, 9.71, 9.29], [2.53, 11.84, 9.92], [3.81, 13.86, 10.62], [2.53, 8.47, 11.14], [3.81, 10.6, 11.58], [2.54, 14.29, 12.72], [3.81, 12.27, 13.26], [2.5, 10.08, 13.72], [3.8, 7.98, 14.42], [2.54, 13.48, 15.05], [3.8, 11.34, 15.57], [2.53, 9.25, 16.18], [3.8, 14.75, 16.81], [2.53, 12.62, 17.38], [3.8, 10.51, 17.96], [2.53, 8.43, 18.59], [3.8, 13.9, 19.16], [2.53, 11.78, 19.73], [3.8, 9.69, 20.36], [2.53, 7.6, 20.97], [3.8, 13.05, 21.49], [2.53, 10.93, 22.13], [-1.25, 1.33, 12.68]], "top_of_the_easiest_route_A": [[-2.53, 8.45, 0.55], [-1.26, 10.5, 1.05], [-2.53, 12.67, 1.56], [-1.26, 8.88, 22.79], [-2.53, 14.29, 23.3], [-1.26, 12.24, 23.8], [0.0, 0.87, 0.55], [1.26, 2.92, 1.05], [0.0, 5.09, 1.56], [1.26, 1.3, 22.79], [0.0, 6.71, 23.3], [1.26, 4.66, 23.8], [0.0, 8.45, 0.55], [1.26, 10.5, 1.05], [0.0, 12.67, 1.56], [1.26, 8.88, 22.79], [0.0, 14.29, 23.3], [1.26, 12.24, 23.8], [2.53, 8.45, 0.55], [3.79, 10.5, 1.05], [2.53, 12.67, 1.56], [3.79, 8.88, 22.79], [2.53, 14.29, 23.3], [3.79, 12.24, 23.8], [-1.26, 14.72, 2.21], [-2.52, 9.24, 2.86], [-1.25, 11.38, 3.38], [-2.51, 13.46, 3.98], [-1.24, 7.96, 4.61], [-2.5, 10.09, 5.18], [-1.24, 12.19, 5.76], [-2.5, 14.27, 6.38], [-1.23, 8.8, 6.97], [-2.49, 10.92, 7.53], [-1.22, 13.0, 8.17], [-2.49, 15.08, 8.74], [-1.21, 9.66, 9.29], [-2.49, 11.75, 9.94], [-1.24, 13.78, 10.6], [-2.42, 8.41, 11.06], [-1.2, 10.45, 11.64], [-2.58, 14.31, 12.71], [-1.28, 12.27, 13.18], [-2.48, 10.15, 13.78], [-1.28, 8.05, 14.39], [-2.53, 13.53, 15.03], [-1.26, 11.41, 15.58], [-2.54, 9.3, 16.17], [-1.28, 14.8, 16.79], [-2.53, 12.67, 17.38], [-1.27, 10.55, 17.95], [-2.54, 8.45, 18.57], [-1.27, 13.94, 19.16], [-2.53, 11.8, 19.74], [-1.27, 9.71, 20.36], [-2.53, 7.62, 20.96], [-1.27, 13.06, 21.49], [-2.53, 10.94, 22.13], [1.27, 7.13, 2.21], [0.01, 1.66, 2.86], [1.28, 3.79, 3.38], [0.02, 5.88, 3.98], [1.28, 0.38, 4.61], [0.02, 2.51, 5.18], [1.29, 4.61, 5.76], [0.03, 6.69, 6.4], [1.3, 1.22, 6.96], [0.04, 3.34, 7.54], [1.3, 5.42, 8.18], [0.04, 7.51, 8.77], [1.32, 2.08, 9.28], [0.04, 4.16, 9.99], [1.29, 6.22, 10.61], [0.11, 0.78, 10.96], [1.36, 2.87, 11.64], [-0.02, 6.74, 12.72], [1.26, 4.69, 13.2], [0.06, 2.65, 13.87], [1.26, 0.5, 14.37], [-0.02, 5.92, 15.02], [1.28, 3.84, 15.6], [-0.01, 1.73, 16.21], [1.25, 7.2, 16.79], [-0.01, 5.08, 17.39], [1.26, 2.97, 17.97], [-0.01, 0.87, 18.58], [1.26, 6.35, 19.16], [-0.0, 4.22, 19.74], [1.26, 2.12, 20.36], [-0.0, 0.03, 20.96], [1.26, 5.48, 21.49], [-0.0, 3.35, 22.13], [1.27, 14.72, 2.21], [0.01, 9.24, 2.86], [1.28, 11.38, 3.38], [0.02, 13.46, 3.98], [1.28, 7.96, 4.61], [0.02, 10.09, 5.18], [1.29, 12.19, 5.76], [0.03, 14.27, 6.38], [1.3, 8.8, 6.97], [0.04, 10.92, 7.53], [1.32, 12.99, 8.19], [0.04, 15.08, 8.73], [1.31, 9.66, 9.29], [0.06, 11.75, 9.95], [1.31, 13.79, 10.6], [0.07, 8.42, 11.08], [1.33, 10.43, 11.65], [-0.01, 14.3, 12.7], [1.23, 12.27, 13.17], [0.01, 10.12, 13.76], [1.24, 8.05, 14.4], [-0.01, 13.52, 15.02], [1.25, 11.41, 15.58], [-0.01, 9.3, 16.17], [1.25, 14.79, 16.78], [-0.01, 12.67, 17.37], [1.25, 10.56, 17.96], [-0.01, 8.46, 18.57], [1.26, 13.94, 19.16], [-0.01, 11.8, 19.73], [1.26, 9.71, 20.36], [-0.0, 7.61, 20.96], [1.26, 13.06, 21.49], [-0.0, 10.94, 22.13], [3.8, 14.72, 2.21], [2.54, 9.25, 2.86], [3.8, 11.38, 3.38], [2.54, 13.46, 3.98], [3.81, 7.96, 4.61], [2.55, 10.09, 5.18], [3.82, 12.2, 5.77], [2.56, 14.27, 6.4], [3.82, 8.8, 6.96], [2.57, 10.93, 7.55], [3.83, 13.0, 8.2], [2.56, 15.09, 8.77], [3.84, 9.65, 9.28], [2.6, 11.73, 10.01], [3.84, 13.81, 10.62], [2.56, 8.37, 11.01], [3.86, 10.34, 11.69], [2.53, 14.31, 12.7], [3.77, 12.26, 13.16], [2.49, 10.17, 13.81], [3.74, 8.07, 14.41], [2.5, 13.53, 15.01], [3.78, 11.42, 15.59], [2.51, 9.3, 16.19], [3.78, 14.78, 16.79], [2.52, 12.68, 17.37], [3.78, 10.56, 17.97], [2.52, 8.46, 18.58], [3.79, 13.94, 19.16], [2.52, 11.81, 19.73], [3.79, 9.71, 20.36], [2.53, 7.62, 20.97], [3.79, 13.06, 21.49], [2.53, 10.94, 22.13], [-0.35, 1.11, 12.82]]}, "run_times": ["search for forms and paths on the learned potential PET-MAD, 14 runs (108 to 161 atoms): 2 to 719 s each on 8 vCPUs (AMD EPYC, Intel Xeon).", "search for forms and paths on the learned potential PET-MAD (161 atoms): 1,497 s on 16 vCPUs (Intel Xeon).", "force constants on the learned potential PET-MAD, from which DFT's optimiser starts, 7 runs (160 to 161 atoms): 46 to 108 s each on 8 vCPUs (AMD EPYC, Intel Xeon).", "r²SCAN relaxations of forms, paths and saddles in the DFT code, 9 runs (160 to 161 atoms): 30 to 114 s each on one H100.", "r²SCAN single point, with a search for lower electronic states, in the DFT code, 10 runs (108 to 161 atoms): 39 to 72 s each on one H100.", "PBEsol stresses of the perfect crystal, for its lattice, in the DFT code (1 atoms): 4 s on 16 vCPUs (AMD EPYC).", "PBEsol single point, with a search for lower electronic states, in the DFT code, 10 runs (108 to 161 atoms): 23 to 34 s each on one H100.", "RPBE stresses of the perfect crystal, for its lattice, in the DFT code (1 atoms): 5 s on 16 vCPUs (AMD EPYC).", "RPBE single point, with a search for lower electronic states, in the DFT code, 10 runs (108 to 161 atoms): 25 to 36 s each on one H100.", "r²SCAN single point, with a search for lower electronic states, in the DFT code (160 atoms): 57 s on one H200.", "r²SCAN relaxations of forms, paths and saddles in the DFT code, 5 runs (108 to 109 atoms): 190 to 2,265 s each on 8 vCPUs (AMD EPYC 9755).", "r²SCAN single point, with a search for lower electronic states, in the DFT code (108 atoms): 481 s on 16 vCPUs (AMD EPYC)."]}